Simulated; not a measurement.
{"material": "Pnma BaCu₂Se₂(001) on F-43m InAs(110)", "family": "junctions of semiconductors and insulators", "design": {"substrate": "InAs", "film": "BaCu2Se2", "fit": 1}, "method": "One abrupt interface between two stoichiometric slabs in vacuum, at 0 K, with the film strained to the substrate. Indices are on the axes of each space group's standard setting. Each crystal was relaxed beforehand in r²SCAN+rVV10 in VASP. The learned potential PET-MAD ranked its faces and endings, and with D3 chose the arrangement, and but for magnetic metals and some other magnets set the film's thinning and inner displacements and each slab's far face, which DFT holds as they are. r²SCAN+rVV10 in our DFT code (PAW, 480 eV, dipole correction) relaxed up to 6 Å on each side of the interface, and the same atoms of each slab alone, for up to three pairs of endings. The values are those of the pair with the highest work of separation less the cost of its two cuts, which is the potential's less what the bare slabs gain in DFT. Band edges are those of the unstrained bulk crystals in HSE06, plus any spin–orbit shift from r²SCAN in VASP, lined up by the atoms' potentials in each slab's middle, and followed to the interface along any field there.", "check_against_measurements": {"summary": "The valence offsets were compared with published measurements on 103 pairs, whatever face was measured, and the conduction offsets on 40, many of them derived from measured gaps. They were 0.91 and 0.93 eV off (root mean square). Half of the valence offsets were within 0.38 eV, but 19 missed by over 1 eV, and the worst by 3.9 eV. Sorted afterwards, those with a face that is said to be made neutral by a partly filled plane, or with a warning of a field, did no better than predicting no change, and those with a gap of over 6 eV were about 1.2 eV off. The work and the dipole are unchecked. About a fifth of the library was added after this comparison: most of its magnets, ordered alloys and semimetals, every crystal of over 24 atoms, and those with Pr, Nd or a noble gas.", "properties": {"valence offset": {"bar": "missed, with a mean error in a change of 0.92 eV, against a bar of 0.35 and 1.76 for predicting no change", "least_change_taken_as_resolved": "0.95 eV"}, "conduction offset": {"bar": "missed, with a mean error in a change of 0.70 eV, against a bar of 0.35 and 1.42 for predicting no change", "least_change_taken_as_resolved": "0.95 eV"}}}, "known_limit": "Our DFT code often warns that a k-mesh, which is shifted off Γ, lacks the crystal's symmetry. For 107 bulk crystals with that warning, the HSE06 gaps were within 0.1 eV of VASP's. Its effect on the slabs is untested.", "warnings": ["Nothing tests how far the two crystals would react in time, or whether this interface could be grown. Other faces, endings or oxygen contents can give very different values."], "caution": "Some of these results are doubtful; see the notes after them.", "substrate": {"formula": "InAs", "space_group": "F-43m", "lattice_lengths_A": [6.088, 6.088, 6.088], "face": "(110)", "cells_in_the_ending": 1, "outer_planes_before_relaxing": "InAs, InAs at 2.2 Å", "on_the_relaxed_bare_face": "each element's outermost atom lies at a depth of 0.0 Å for As and 0.7 Å for In", "hse06_gap_eV": 0.29, "r2scan_rvv10_gap_without_spin_orbit_coupling_eV": 0.12, "spin_orbit_coupling_included": true, "bare_ionisation_energy_eV": 5.13, "bare_electron_affinity_eV": 4.84}, "film": {"formula": "BaCu2Se2", "space_group": "Pnma", "lattice_lengths_A": [9.511, 4.175, 10.752], "face": "(001)", "cells_in_the_ending": 1, "outer_planes_before_relaxing": "Cu, CuSe at 0.8 Å, CuSe at 1.6 Å, Cu at 2.4 Å", "on_the_relaxed_bare_face": "each element's outermost atom lies at a depth of 0.0 Å for Se, 0.5 Å for Cu and 3.7 Å for Ba", "note": "The lattice lengths are the unstrained crystal's, and the bare levels the strained film's.", "hse06_gap_eV": 1.69, "r2scan_rvv10_gap_without_spin_orbit_coupling_eV": 1.0, "spin_orbit_coupling_included": true, "bare_ionisation_energy_eV": 5.82, "bare_electron_affinity_eV": 4.13}, "fit": "2 cells of BaCu₂Se₂(001) on 3 of InAs(110), with [010] along [1-10], in 78.6 Å² and 166 atoms; the film is strained by +3.1% and −4.0% in the plane and +0.7% along its normal", "values": {"valence_offset_eV": 0.01, "conduction_offset_eV": 1.41, "work_of_separation_J_per_m2": 0.97, "shortest_distance_across_A": 2.33, "interface_dipole_eV": 0.7, "alignment": "between types I and II, as the two valence edges are nearly level"}, "standard_errors": {"valence_offset_eV": 0.2, "conduction_offset_eV": 0.2, "interface_dipole_eV": 0.2}, "definitions": {"valence_offset_eV": "The film's valence edge less the substrate's.", "conduction_offset_eV": "The film's conduction edge less the substrate's.", "work_of_separation_J_per_m2": "The energy to part the interface into two relaxed slabs, with the film still strained.", "shortest_distance_across_A": "The shortest distance between an atom of the substrate and one of the film.", "interface_dipole_eV": "How far joining raises the film's levels against the substrate's, from where a common vacuum level puts them.", "standard_errors": "Rough allowances for tied endings, a field in a slab, charge in r²SCAN's bands or a semimetal's gap on the k-mesh. They aren't statistical, and leave out the method's own error."}, "search": ["the learned potential PET-MAD, with D3's dispersion, relaxed 48 placings of 3 pairs of endings, and has a work of separation of 0.95 J/m² for this one", "InAs ends, before relaxing and in one cell of its face, in InAs, InAs at 2.2 Å", "BaCu₂Se₂ ends, before relaxing and in one cell of its face, in Cu, CuSe at 0.8 Å, CuSe at 1.6 Å, Cu at 2.4 Å"], "other_endings": ["in the same DFT with BaCu₂Se₂ ending in CuSe, Cu at 0.8 Å, BaSe at 1.4 Å, which ranks 0.19 J/m² behind: valence offset +0.58 eV, conduction offset +1.98 eV, dipole +0.22 eV and work of separation 0.71 J/m², with a bare ionisation energy of 4.78 eV for BaCu₂Se₂ and Cu–As nearest across (its joined cell's furthest atom, of Cu, moved 1.83 Å; less sure, for charge in r²SCAN's own bands, a rearranged joined cell and a rearranged bare slab)", "in the same DFT with BaCu₂Se₂ ending in BaSe, BaSe at 1.7 Å, Cu at 2.4 Å, which ranks 0.53 J/m² behind: valence offset +0.64 eV, conduction offset +2.04 eV, dipole −1.21 eV and work of separation 0.47 J/m², with a bare ionisation energy of 3.28 eV for BaCu₂Se₂ and Se–In nearest across (its joined cell's furthest atom, of In, moved 0.83 Å; less sure, for a field in a slab and charge in r²SCAN's own bands)"], "bonding": "shortest distance across 2.33 Å (Cu–As, the film's atom first); contacts within 1.17 times their covalent radii and 0.7 Å of both atoms' shortest: Cu–As 6.4 per nm² at 2.33–2.67 Å, Cu–In 5.1 per nm² at 2.58–2.82 Å, Se–In 2.5 per nm² at 2.70–2.76 Å", "structure": {"cell_A": [[4.305, 0.0, 0.0], [0.0, 18.263, 0.0], [0.0, 0.0, 64.0]], "symbols": "In As In As In As In As In As In As In As In As In As In As In As In As In As In As In As In As In As In As In As In As In As In As In As In As In As In As In As In As In As In As In As In As In As Se Ba Ba Se Cu Cu Se Se Cu Cu Se Ba Ba Se Cu Cu Se Se Cu Cu Se Ba Ba Se Cu Cu Se Se Cu Cu Se Ba Ba Se Cu Cu Se Se Cu Cu Se Ba Ba Se Cu Cu Se Se Cu Cu Se Ba Ba Se Cu Cu Se Se Cu Cu Se Ba Ba Se Cu Cu Se Se Cu Cu Se Ba Ba Se Cu Cu Se Se Cu Cu Se Ba Ba Se Cu Cu Se Se Cu Cu Se Ba Ba Se Cu Cu Se Se Cu Cu", "substrate_atoms": 66, "positions_from_the_learned_potential_A": [[0.0, 0.43, 8.06], [2.16, 1.72, 7.33], [2.16, 3.03, 9.64], [0.01, 4.55, 9.77], [0.0, 0.02, 11.92], [2.16, 1.55, 11.86], [2.15, 3.04, 14.04], [0.0, 4.57, 14.04], [4.3, 6.09, 16.19], [2.15, 1.52, 16.19], [2.15, 3.04, 18.34], [4.3, 4.57, 18.34], [0.0, 0.0, 20.49], [2.15, 1.52, 20.49], [2.15, 3.04, 22.64], [0.0, 4.57, 22.64], [4.27, 18.21, 24.79], [2.11, 1.47, 24.71], [2.04, 3.26, 26.56], [4.11, 4.87, 26.96], [4.06, 0.51, 28.63], [1.93, 2.09, 28.89], [0.0, 6.52, 8.06], [2.16, 7.81, 7.33], [2.16, 9.12, 9.64], [0.01, 10.64, 9.77], [0.0, 6.11, 11.92], [2.16, 7.64, 11.86], [2.15, 9.13, 14.04], [0.0, 10.65, 14.04], [4.3, 12.18, 16.19], [2.15, 7.61, 16.19], [2.15, 9.13, 18.34], [4.3, 10.65, 18.34], [0.0, 6.09, 20.49], [2.15, 7.61, 20.49], [2.15, 9.13, 22.64], [0.0, 10.65, 22.64], [4.3, 6.23, 24.67], [2.14, 7.69, 24.81], [2.29, 8.92, 27.16], [0.12, 10.48, 27.13], [1.06, 4.66, 29.52], [3.04, 6.64, 28.54], [0.0, 12.61, 8.06], [2.16, 13.9, 7.33], [2.16, 15.21, 9.64], [0.01, 16.73, 9.77], [0.0, 12.2, 11.92], [2.16, 13.73, 11.86], [2.15, 15.22, 14.04], [0.0, 16.74, 14.04], [4.3, 18.26, 16.19], [2.15, 13.7, 16.19], [2.15, 15.22, 18.34], [4.3, 16.74, 18.34], [0.0, 12.18, 20.49], [2.15, 13.7, 20.49], [2.15, 15.22, 22.64], [0.0, 16.74, 22.64], [0.05, 12.09, 24.89], [2.19, 13.66, 24.88], [2.14, 15.2, 27.04], [4.28, 16.76, 26.97], [0.02, 12.17, 29.13], [2.18, 13.69, 29.24], [2.43, 10.17, 56.67], [0.28, 3.35, 56.45], [0.27, 8.23, 55.09], [2.43, 5.6, 55.06], [2.43, 1.63, 54.34], [0.28, 5.05, 53.65], [0.28, 2.58, 53.52], [2.43, 8.83, 52.69], [2.43, 6.36, 52.71], [0.28, 9.66, 51.86], [0.28, 5.88, 51.33], [2.43, 3.28, 51.26], [2.43, 7.84, 49.63], [0.28, 1.31, 49.55], [0.28, 5.16, 48.98], [2.43, 1.87, 48.21], [2.43, 4.31, 48.2], [0.28, 7.12, 47.27], [0.28, 9.56, 47.27], [2.43, 6.26, 46.49], [2.43, 10.12, 45.92], [0.28, 3.58, 45.85], [0.28, 8.15, 44.21], [2.43, 5.55, 44.14], [2.43, 1.7, 43.57], [0.28, 5.0, 42.79], [0.28, 2.56, 42.79], [2.43, 8.87, 41.86], [2.43, 6.43, 41.85], [0.28, 9.73, 41.07], [0.28, 5.88, 40.5], [2.43, 3.28, 40.43], [2.43, 7.84, 38.8], [0.28, 1.31, 38.72], [0.28, 5.16, 38.15], [2.43, 1.87, 37.38], [2.43, 4.31, 37.37], [0.28, 7.12, 36.44], [0.28, 9.56, 36.44], [2.43, 6.26, 35.66], [2.38, 10.16, 35.02], [0.28, 3.59, 35.12], [0.19, 8.17, 33.34], [2.48, 5.49, 33.3], [2.33, 1.94, 32.97], [0.32, 5.04, 31.96], [0.16, 2.54, 32.12], [2.22, 8.72, 30.84], [2.55, 6.32, 31.01], [0.39, 7.35, 30.07], [2.43, 1.04, 56.67], [0.28, 12.48, 56.45], [0.27, 17.36, 55.09], [2.43, 14.73, 55.06], [2.43, 10.76, 54.34], [0.28, 14.18, 53.65], [0.28, 11.71, 53.52], [2.43, 17.96, 52.69], [2.43, 15.49, 52.71], [0.28, 0.53, 51.86], [0.28, 15.01, 51.33], [2.43, 12.41, 51.26], [2.43, 16.97, 49.63], [0.28, 10.45, 49.55], [0.28, 14.3, 48.98], [2.43, 11.0, 48.21], [2.43, 13.44, 48.2], [0.28, 16.25, 47.27], [0.28, 0.43, 47.27], [2.43, 15.39, 46.49], [2.43, 0.99, 45.92], [0.28, 12.71, 45.85], [0.28, 17.29, 44.21], [2.43, 14.68, 44.14], [2.43, 10.83, 43.57], [0.28, 14.13, 42.79], [0.28, 11.69, 42.79], [2.43, 18.01, 41.86], [2.43, 15.57, 41.85], [0.28, 0.6, 41.07], [0.28, 15.01, 40.5], [2.43, 12.41, 40.43], [2.43, 16.97, 38.8], [0.28, 10.45, 38.72], [0.28, 14.3, 38.15], [2.43, 11.0, 37.38], [2.43, 13.44, 37.37], [0.28, 16.25, 36.44], [0.28, 0.43, 36.44], [2.43, 15.39, 35.66], [2.45, 0.94, 35.15], [0.27, 12.75, 34.92], [0.45, 17.2, 33.42], [2.54, 14.72, 33.35], [2.22, 10.71, 32.54], [1.68, 13.2, 31.74], [0.07, 11.46, 31.77], [3.01, 17.55, 30.83], [2.53, 15.28, 30.92], [1.33, 0.92, 30.9]], "relaxed_positions_A": [[0.0, 0.43, 8.06], [2.16, 1.72, 7.33], [2.16, 3.03, 9.64], [0.01, 4.55, 9.77], [0.0, 0.02, 11.92], [2.16, 1.55, 11.86], [2.15, 3.04, 14.04], [0.0, 4.57, 14.04], [4.3, 6.09, 16.19], [2.15, 1.52, 16.19], [2.15, 3.04, 18.34], [4.3, 4.57, 18.34], [0.0, 0.0, 20.49], [2.15, 1.52, 20.49], [2.15, 3.04, 22.64], [0.0, 4.57, 22.64], [4.29, 18.18, 24.82], [2.13, 1.44, 24.68], [2.05, 3.24, 26.52], [4.15, 4.8, 26.92], [4.12, 0.49, 28.73], [1.98, 2.11, 28.86], [0.0, 6.52, 8.06], [2.16, 7.81, 7.33], [2.16, 9.12, 9.64], [0.01, 10.64, 9.77], [0.0, 6.11, 11.92], [2.16, 7.64, 11.86], [2.15, 9.13, 14.04], [0.0, 10.65, 14.04], [4.3, 12.18, 16.19], [2.15, 7.61, 16.19], [2.15, 9.13, 18.34], [4.3, 10.65, 18.34], [0.0, 6.09, 20.49], [2.15, 7.61, 20.49], [2.15, 9.13, 22.64], [0.0, 10.65, 22.64], [4.3, 6.22, 24.69], [2.14, 7.69, 24.8], [2.23, 8.87, 27.2], [0.07, 10.46, 27.11], [1.11, 4.72, 29.5], [3.05, 6.64, 28.53], [0.0, 12.61, 8.06], [2.16, 13.9, 7.33], [2.16, 15.21, 9.64], [0.01, 16.73, 9.77], [0.0, 12.2, 11.92], [2.16, 13.73, 11.86], [2.15, 15.22, 14.04], [0.0, 16.74, 14.04], [4.3, 18.26, 16.19], [2.15, 13.7, 16.19], [2.15, 15.22, 18.34], [4.3, 16.74, 18.34], [0.0, 12.18, 20.49], [2.15, 13.7, 20.49], [2.15, 15.22, 22.64], [0.0, 16.74, 22.64], [0.03, 12.08, 24.91], [2.18, 13.67, 24.87], [2.17, 15.18, 27.08], [4.31, 16.75, 27.02], [-0.01, 12.15, 29.14], [2.15, 13.67, 29.28], [2.43, 10.22, 56.72], [0.28, 3.39, 56.5], [0.27, 8.28, 55.14], [2.43, 5.65, 55.11], [2.43, 1.67, 54.39], [0.27, 5.09, 53.7], [0.28, 2.62, 53.57], [2.43, 8.88, 52.74], [2.43, 6.4, 52.76], [0.28, 9.7, 51.91], [0.28, 5.92, 51.38], [2.43, 3.33, 51.31], [2.43, 7.89, 49.68], [0.28, 1.36, 49.6], [0.28, 5.21, 49.03], [2.43, 1.91, 48.26], [2.43, 4.36, 48.25], [0.28, 7.17, 47.32], [0.28, 9.61, 47.32], [2.43, 6.31, 46.54], [2.43, 10.16, 45.97], [0.28, 3.63, 45.9], [0.28, 8.2, 44.26], [2.43, 5.6, 44.19], [2.43, 1.74, 43.62], [0.27, 5.04, 42.84], [0.28, 2.6, 42.84], [2.43, 8.92, 41.91], [2.43, 6.48, 41.9], [0.27, 9.78, 41.12], [0.28, 5.92, 40.55], [2.43, 3.33, 40.48], [2.43, 7.89, 38.85], [0.28, 1.36, 38.77], [0.28, 5.21, 38.2], [2.43, 1.91, 37.43], [2.43, 4.36, 37.42], [0.28, 7.17, 36.49], [0.28, 9.61, 36.49], [2.43, 6.31, 35.71], [2.39, 10.17, 35.09], [0.28, 3.62, 35.16], [0.22, 8.21, 33.37], [2.48, 5.51, 33.38], [2.35, 1.98, 33.04], [0.27, 5.04, 31.92], [0.18, 2.56, 32.17], [2.25, 8.69, 30.79], [2.47, 6.34, 31.12], [0.31, 7.34, 30.16], [2.43, 1.08, 56.72], [0.28, 12.53, 56.5], [0.27, 17.41, 55.14], [2.43, 14.78, 55.11], [2.43, 10.8, 54.39], [0.27, 14.22, 53.7], [0.28, 11.76, 53.57], [2.43, 18.01, 52.74], [2.43, 15.54, 52.76], [0.28, 0.57, 51.91], [0.28, 15.06, 51.38], [2.43, 12.46, 51.31], [2.43, 17.02, 49.68], [0.28, 10.49, 49.6], [0.28, 14.34, 49.03], [2.43, 11.05, 48.26], [2.43, 13.49, 48.25], [0.28, 16.3, 47.32], [0.28, 0.47, 47.32], [2.43, 15.44, 46.54], [2.43, 1.03, 45.97], [0.28, 12.76, 45.9], [0.28, 17.33, 44.26], [2.43, 14.73, 44.19], [2.43, 10.88, 43.62], [0.27, 14.17, 42.84], [0.28, 11.73, 42.84], [2.43, 18.05, 41.91], [2.43, 15.61, 41.9], [0.27, 0.65, 41.12], [0.28, 15.06, 40.55], [2.43, 12.46, 40.48], [2.43, 17.02, 38.85], [0.28, 10.49, 38.77], [0.28, 14.34, 38.2], [2.43, 11.05, 37.43], [2.43, 13.49, 37.42], [0.28, 16.3, 36.49], [0.28, 0.47, 36.49], [2.43, 15.44, 35.71], [2.45, 0.96, 35.21], [0.27, 12.81, 34.99], [0.43, 17.27, 33.41], [2.53, 14.75, 33.4], [2.31, 10.94, 32.74], [1.62, 13.22, 31.84], [0.15, 11.38, 31.79], [2.94, 17.51, 30.82], [2.48, 15.26, 30.95], [1.45, 1.05, 30.94]], "largest_force_eV_per_A": 0.05}, "notes_on_the_results": {"warnings": ["r²SCAN all but closes InAs's gap, so its edges are less sure.", "Alone, the slab of BaCu₂Se₂ has states deep in its gap, as a face that isn't fully reconstructed does. Its bare levels, the dipole and the work may therefore be far from a real surface's, and so may the line-up where the crystals hardly bond.", "In r²SCAN's narrower gaps the two crystals' bands overlap, so charge that passes between them may make the offsets too small.", "The joined cell has rearranged, moving an atom of In in InAs by 1.8 Å and an atom of Cu in BaCu₂Se₂ by 2.4 Å, and another search could end elsewhere.", "The crystals have begun to react or mix, and the values include that. These atoms have lost at least half of their shortest bonds to their own crystal, and are bonded to the other: 1 Se of BaCu₂Se₂ (from Cu to In).", "Alone, the slab of BaCu₂Se₂ has rearranged, moving an atom of Cu by 2.9 Å, much as in the joined cell. Its bare levels are that slab's, and the work is measured against it."]}, "run_times": ["structure search with the learned potential PET-MAD and D3 (166 atoms): 420 s on 16 vCPUs (AMD EPYC).", "r²SCAN+rVV10 potentials and edges of a bulk crystal in our DFT code, 2 runs (2 to 20 atoms): 4 to 10 s each on 16 vCPUs (AMD EPYC).", "HSE06 band edges of a bulk crystal in our DFT code (2 atoms): 6 s on 16 vCPUs (AMD EPYC).", "HSE06 band edges of a bulk crystal in our DFT code (20 atoms): 23 s on 60 vCPUs (AMD EPYC).", "r²SCAN+rVV10 relaxation of a slab in our DFT code, 7 runs (66 to 166 atoms): 139 to 2,920 s each on 16 vCPUs (AMD EPYC, Intel Xeon).", "r²SCAN+rVV10 single point of a slab in our DFT code, 3 runs (166 atoms): 419 to 452 s each on 60 vCPUs (Intel Xeon).", "r²SCAN+rVV10 single point of a slab in our DFT code, 4 runs (66 to 100 atoms): 132 to 373 s each on 16 vCPUs (Intel Xeon)."]}